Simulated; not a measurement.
{"series": "Wet etching by HF₂⁻, with 3 further water molecules: Si–OSiH₃, with F or OSiH₃ on the centre", "what_changes": "the number of OSiH₃ groups on the centre", "about": "These values are gathered from the members' own records, and the series may have further members that aren't given here. A pair of members is compared in the methods that have both. The methods disagree on it if two put it in opposite orders, each by more than any stated margin, and it's otherwise too close to tell if one is within that margin. Signs are counted likewise. A percentage is null where the mean size is within the margin. Agreement between methods doesn't show that they're right.", "quantities": [{"quantity": "the free-energy barrier at 25 °C, in kJ/mol, as the largest rise from the separate reactants, their complex or an intermediate", "methods_and_checks": ["Each cluster is a free molecule, whose name gives the bond that breaks after a dash, or as atoms 1 and 2 of its SMILES, and one step's rate isn't a film's etch rate. The functionals' values are def2-TZVPD single points by PySCF 2.15.1, in SMD water unless another continuum is named, on B3LYP-D4's structures, which a learned potential proposed, and with B3LYP-D4's vibrations. Any CCSD(T) is Psi4 1.11's DLPNO, with MP2's correction to the basis limit and ωB97M-V's solvation. The separate reactants are the cluster alone, and the etchant with its waters, each at 1 mol/L but for water, which is pure. Every method's barrier is along the path whose top is the lowest found by ωB97M-V, though it may start from a minimum beside that path, and every method's highest free energy is on that same path, which needn't be the lowest by the other methods. These calculations missed their check against measurements. ωB97M-V's barriers are 13 kJ/mol (17%) off on average for molecules in water, and order 49 of 53 clearly different pairs rightly, but its differences are about as far off as the measured ones are large. Against films' etch rates it's 27 kJ/mol (30%) off for Si, Ge and their compounds, and 44 (54%) too low for metals' oxides. It orders only 24 of 35 clear pairs of films rightly, and wrongly makes nitride faster than silica in dilute HF, and Ge slower than Si in H₂O₂."], "members": [{"member": "SiF₃–OSiH₃", "note": "Associative.", "ωB97M-V": 26.1, "PBE0-D3(BJ)": 32.0, "r²SCAN-D4": 26.3, "LC-ωPBE-D3(BJ)": 34.6, "CCSD(T)": 36.5, "ωB97M-V in C-PCM": 29.4}, {"member": "Si(OSiH₃)F₂–OSiH₃", "note": "Associative.", "ωB97M-V": 32.8, "PBE0-D3(BJ)": 45.9, "r²SCAN-D4": 29.6, "LC-ωPBE-D3(BJ)": 43.6, "CCSD(T)": 50.8, "ωB97M-V in C-PCM": 39.6}, {"member": "Si(OSiH₃)₂F–OSiH₃", "note": "Associative.", "ωB97M-V": 54.3, "r²SCAN-D4": 45.1, "CCSD(T)": 74.0, "ωB97M-V in C-PCM": 61.2}, {"member": "Si(OSiH₃)₃–OSiH₃", "note": "Associative. Its record lists a doubt.", "ωB97M-V": 63.9, "PBE0-D3(BJ)": 71.3, "r²SCAN-D4": 61.8, "LC-ωPBE-D3(BJ)": 72.2, "ωB97M-V in C-PCM": 68.6}]}, {"quantity": "the path's highest free energy above the separate reactants at 25 °C, in kJ/mol", "methods_and_checks": ["Each cluster is a free molecule, whose name gives the bond that breaks after a dash, or as atoms 1 and 2 of its SMILES, and one step's rate isn't a film's etch rate. The functionals' values are def2-TZVPD single points by PySCF 2.15.1, in SMD water unless another continuum is named, on B3LYP-D4's structures, which a learned potential proposed, and with B3LYP-D4's vibrations. Any CCSD(T) is Psi4 1.11's DLPNO, with MP2's correction to the basis limit and ωB97M-V's solvation. The separate reactants are the cluster alone, and the etchant with its waters, each at 1 mol/L but for water, which is pure. Every method's barrier is along the path whose top is the lowest found by ωB97M-V, though it may start from a minimum beside that path, and every method's highest free energy is on that same path, which needn't be the lowest by the other methods. These calculations missed their check against measurements. ωB97M-V's barriers are 13 kJ/mol (17%) off on average for molecules in water, and order 49 of 53 clearly different pairs rightly, but its differences are about as far off as the measured ones are large. Against films' etch rates it's 27 kJ/mol (30%) off for Si, Ge and their compounds, and 44 (54%) too low for metals' oxides. It orders only 24 of 35 clear pairs of films rightly, and wrongly makes nitride faster than silica in dilute HF, and Ge slower than Si in H₂O₂."], "members": [{"member": "SiF₃–OSiH₃", "ωB97M-V": 26.1, "PBE0-D3(BJ)": 32.0, "r²SCAN-D4": 20.4, "LC-ωPBE-D3(BJ)": 34.6, "CCSD(T)": 36.5, "ωB97M-V in C-PCM": 29.4}, {"member": "Si(OSiH₃)F₂–OSiH₃", "ωB97M-V": 32.8, "PBE0-D3(BJ)": 45.9, "r²SCAN-D4": 29.6, "LC-ωPBE-D3(BJ)": 43.6, "CCSD(T)": 50.8, "ωB97M-V in C-PCM": 39.6}, {"member": "Si(OSiH₃)₂F–OSiH₃", "ωB97M-V": 54.3, "r²SCAN-D4": 45.1, "CCSD(T)": 74.0, "ωB97M-V in C-PCM": 61.2}, {"member": "Si(OSiH₃)₃–OSiH₃", "ωB97M-V": 63.9, "PBE0-D3(BJ)": 71.3, "r²SCAN-D4": 61.8, "LC-ωPBE-D3(BJ)": 72.2, "ωB97M-V in C-PCM": 68.6}]}]}